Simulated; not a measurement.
{"series": "Vacancies, alone or with a guest, diffusing along the (211) twin boundary of MoSi2 (C11b)", "what_changes": "the moving element", "about": "These values are gathered from the members' own records, and the series may have further members that aren't given here. A pair of members is compared in the methods that have both. The methods disagree on it if two put it in opposite orders, each by more than any stated margin, and it's otherwise too close to tell if one is within that margin. Signs are counted likewise. A percentage is null where the mean size is within the margin. Agreement between methods doesn't show that they're right.", "quantities": [{"quantity": "migration barrier in the easiest direction, in eV", "methods_and_checks": [{"for": ["B in place of Si, with one Si vacancy", "Mg in place of Si, with one Si vacancy", "Al in place of Si, with one Si vacancy", "the Si vacancy", "P in place of Si, with one Si vacancy", "S in place of Mo, with one Mo vacancy", "S in place of Si, with one Si vacancy", "Cl in place of Si, with one Si vacancy", "Ti in place of Si, with one Si vacancy", "Ni in place of Si, with one Si vacancy", "Cu in place of Si, with one Si vacancy", "Zn in place of Si, with one Si vacancy", "Ge in place of Si, with one Si vacancy", "As in place of Si, with one Si vacancy", "Zr in place of Si, with one Si vacancy", "Nb in place of Si, with one Si vacancy", "the Mo vacancy", "Ru in place of Si, with one Si vacancy", "Ag in place of Si, with one Si vacancy", "Sn in place of Si, with one Si vacancy", "Sb in place of Si, with one Si vacancy", "Ta in place of Si, with one Si vacancy", "W in place of Si, with one Si vacancy"], "about": "r²SCAN forms and saddles in the DFT code, from a learned potential's search, with the other methods as single points on those structures, scaled to their own lattices. They're at 0 K, with one defect in a small periodic cell. Each migration barrier counts from the lowest state in its own cell, so a boundary that binds the mover can have a higher one than the crystal and still carry more. A migration barrier leaves out the cost of forming the defect. Antisites weren't sought beside a guest, while one of the host's own defects stands for any small group that was found with that atom less or more. Too few measurements could be compared to pass or fail our migration barriers in conducting compounds. The mean error of r²SCAN was 1.56 eV for 3 loosely measured activation energies of guests in films of TiN (205% of their size, with all of ours too high). Such measurements disagree widely, and a film may have open gaps between its grains."}, {"for": ["Cr in place of Si, with one Si vacancy", "Mn in place of Si, with one Si vacancy", "Co in place of Si, with one Si vacancy"], "about": "r²SCAN forms and saddles in the DFT code, from a learned potential's search, with the other methods as single points on those structures, scaled to their own lattices. They're at 0 K, with one defect in a small periodic cell. Each migration barrier counts from the lowest state in its own cell, so a boundary that binds the mover can have a higher one than the crystal and still carry more. A migration barrier leaves out the cost of forming the defect. Antisites weren't sought beside a guest, while one of the host's own defects stands for any small group that was found with that atom less or more. Too few measurements could be compared to pass or fail our migration barriers in conducting compounds. The mean error of r²SCAN was 1.56 eV for 3 loosely measured activation energies of guests in films of TiN (205% of their size, with all of ours too high). Such measurements disagree widely, and a film may have open gaps between its grains."}]}, {"quantity": "segregation energy of the lowest state, in eV (negative where it's bound)"}, {"quantity": "migration barrier in the easiest direction less the perfect crystal's, in eV"}, {"quantity": "activation energy of that mover's dilute flux in the easiest direction less the perfect crystal's, in eV (with the segregation energy counted)", "methods_and_checks": ["r²SCAN forms and saddles in the DFT code, from a learned potential's search, with the other methods as single points on those structures, scaled to their own lattices. They're at 0 K, with one defect in a small periodic cell. Each migration barrier counts from the lowest state in its own cell, so a boundary that binds the mover can have a higher one than the crystal and still carry more. A migration barrier leaves out the cost of forming the defect. Antisites weren't sought beside a guest, while one of the host's own defects stands for any small group that was found with that atom less or more. Too few measurements could be compared to pass or fail our migration barriers in conducting compounds. The mean error of r²SCAN was 1.56 eV for 3 loosely measured activation energies of guests in films of TiN (205% of their size, with all of ours too high). Such measurements disagree widely, and a film may have open gaps between its grains. The perfect crystal's energy, from which a segregation energy counts, is corrected to a cell of 432 sites, by a method's own change there, or else by that of r²SCAN (or RPBE, for RPBE+D4). In MoSi2 and WSi2 a defect's energy can converge slowly with the cell's size. So a weak binding's sign may differ at a lower coverage. "], "members": [{"member": "S in place of Mo, with one Mo vacancy", "note": "For S in place of Mo, with one Mo vacancy, at the boundary: its route along [1-20] passes a form with an atom on another element's site, and such routes weren't sought systematically. In the perfect crystal a lone Mo vacancy's lowest route passes through antisites in r²SCAN. Those weren't sought systematically beside the guest, so the guest's barrier may be too high, and its values don't compare with that vacancy's.", "r²SCAN": -4.29, "PBEsol": -4.22, "RPBE": -3.87}, {"member": "the Mo vacancy", "r²SCAN": -3.27, "PBEsol": -3.03, "RPBE": -2.93}], "agreement": {"margin": 0.05, "all methods": {"on_each_member's_sign": {"agree": 2, "disagree": 0}, "on_each_pair's_order": {"agree": 1, "disagree": 0}}, "PBEsol against r²SCAN": {"on_each_member's_sign": {"agree": 2, "disagree": 0}, "on_each_pair's_order": {"agree": 1, "disagree": 0}, "mean_difference": 0.155, "mean_absolute_difference_as_percent_of_the_mean_size": 4.1, "mean_absolute_difference_in_changes_between_members_as_percent_of_their_mean_size": 16.7}, "RPBE against r²SCAN": {"on_each_member's_sign": {"agree": 2, "disagree": 0}, "on_each_pair's_order": {"agree": 1, "disagree": 0}, "mean_difference": 0.38, "mean_absolute_difference_as_percent_of_the_mean_size": 10.1, "mean_absolute_difference_in_changes_between_members_as_percent_of_their_mean_size": 7.8}}}]}